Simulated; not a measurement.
{"formula": "ZrPd4Pt3", "space_group": "Immm", "property": "orbital make-up of the electronic states", "method": {"name": "r²SCAN, with Löwdin's projections of the states", "program": "our DFT code", "known_error": "In our tests on 61 crystals, our DFT code and VASP agreed within 0.05 eV on a centre and 1 point on a share nine times in ten, but another choice of orbitals often changes a share by 10 to 60% of itself, and typically moves a centre by 0.1 eV, or by 0.3 for an early metal's d and 0.7 for a metal's p."}, "notes": ["Our DFT code projects the states on free atoms' orbitals, made orthogonal by Löwdin's method, and our own script averages over energy, so counts and shares are approximate.", "A shell's centre is the mean energy of the middle 80% of its filled states, over all its element's atoms, and its marks are the means around their 10% and 90% points. Its count includes its share of the bonds, so a formally empty shell has one too.", "Energies are from the Fermi level, and states are counted down to −12 eV, or −17 for Zr 4d. A shell may have gaps between its marks, so its centre is a mean and needn't be a level. Weight in a distant band can pull a mark far out, and the centre too.", "Densities of states are of both spins, and are converged to about 5%, except beside narrow peaks and in dips. Those at the Fermi level are averaged over about 0.1 eV, so beside a steep edge they take in its tail.", "The rest of the states lies in shells that aren't named, such as most elements' outer s, or in no orbital, as between the atoms. Most metals' empty p shells aren't projected on, so their neighbours' counts and shares take in part of that weight.", "These states are calculated without spin–orbit coupling, which would split Pt 5d."], "structure": {"cell": {"a": 3.943, "b": 4.03, "c": 15.748}, "sites": [["Zr", "2a", 0, 0, 0], ["Pd", "4i", 0, 0, 0.2528], ["Pd", "4j", 0.5, 0, 0.1256], ["Pt", "2c", 0.5, 0.5, 0], ["Pt", "4j", 0.5, 0, 0.3762]], "relaxed_in": "r²SCAN", "starting_structure": "a guess, made by putting other elements into another crystal's structure, and relaxing or resizing it with learned potentials"}, "values": {"filled_shells": {"Zr 4d": {"electrons_per_atom": 2.8, "centre_eV": -3.58, "lower_mark_eV": -5.9, "upper_mark_eV": -1.1}, "Pd 4d": {"electrons_per_atom": 9.3, "centre_eV": -2.64, "lower_mark_eV": -4.9, "upper_mark_eV": -0.6}, "Pt 5d": {"electrons_per_atom": 9.0, "centre_eV": -3.33, "lower_mark_eV": -5.4, "upper_mark_eV": -0.9}}, "states_at_the_fermi_level_per_eV_per_atom": 0.67, "mean_states_per_eV_per_atom_in_ranges_from_the_fermi_level": {"−1.5 to 0 eV": 1.28, "−0.3 to 0 eV": 1.07, "0 to 0.3 eV": 0.55, "0 to 1.5 eV": 0.43}, "shares_at_the_fermi_level_percent": {"Pd 4d": 53, "Pt 5d": 34, "Zr 4d": 3, "the rest": 10}, "states_at_the_fermi_level_per_eV_per_atom_of_its_element": {"Zr 4d": 0.16, "Pd 4d": 0.72, "Pt 5d": 0.6}}, "ground_state": {"method": "r²SCAN", "program": "our DFT code", "energy_above_hull_meV_per_atom": 0, "magnetic_order": "none"}, "notes_on_the_results": {"notes": ["Within 1.5 eV of the Fermi level the density of states, per eV and atom and averaged over about 0.1 eV, is highest (1.52) at −1.40 eV. Within 1.5 eV of the Fermi level it is lowest (0.24) at +0.45 eV."]}, "run_times": {"this_property": ["Our DFT code, r²SCAN single point with density of states (8 atoms, 9×9×9 k-mesh, 17×17×17 k-mesh for the density of states): 33 s on 16 vCPUs (AMD EPYC)."]}}